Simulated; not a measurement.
{"formula": "La8NiIn3", "space_group": "P6_3mc", "property": "plasma frequency and Fermi velocity", "method": {"name": "r²SCAN", "program": "The DFT code and BoltzTraP2 26.3.1", "known_error": "In our tests on 28 metals, its plasma frequencies missed the measured ones by 13% in the median and were mostly too high, most of all in the magnets Fe and FeSn, at 1.7 and 2.6 times the measured."}, "notes": ["BoltzTraP2 interpolated the bands from 190 irreducible k-points. The sums over the Fermi surface are at 300 K, without spin–orbit coupling. The plasma frequency is Drude's, unscreened. All electrons are taken to have one mean free path λ, which isn't calculated. Correlations that make electrons heavier are left out."], "structure": {"cell": {"a": 11.02, "c": 7.123}, "sites": [["La", "2a", 0, 0, 0], ["La", "2b", "1/3", "2/3", 0.1272], ["La", "6c", 0.1764, 0.8236, 0.7692], ["La", "6c", 0.466, 0.534, 0.5266], ["Ni", "2b", "1/3", "2/3", 0.7303], ["In", "6c", 0.1656, 0.8344, 0.2626]], "relaxed_in": "r²SCAN", "starting_structure": "a guess, made by putting other elements into another crystal's structure, and relaxing or resizing it with learned potentials"}, "values": {"plasma_frequency_eV": 1.21, "rms_fermi_velocity_1e5_m_per_s": 1.54, "resistivity_times_mean_free_path_1e-16_ohm_m2": 57.6, "lowest_plasma_frequency_eV": 1.17, "highest_plasma_frequency_eV": 1.3, "resistivity_times_mean_free_path_along_best_axis_1e-16_ohm_m2": 50.3, "resistivity_times_mean_free_path_along_worst_axis_1e-16_ohm_m2": 62.1}, "ground_state": {"method": "r²SCAN", "program": "dft", "energy_above_hull_meV_per_atom": 0, "magnetic_order": "none"}, "notes_on_the_results": {"notes": ["The plasma frequency is 1.17 eV in the ab plane and 1.30 along c, with a root mean square of 1.21. On their own k-mesh, these sums have 0.74 states per eV and atom at the Fermi level.", "The resistivity times λ is 62.1 × 10⁻¹⁶ Ω m² in the ab plane and 50.3 along c, with a harmonic mean of 57.6."]}, "run_times": {"this_property": ["r²SCAN single point with band energies, 7 runs (24 atoms, 96 k-points): from 47 s (bands at 35 k-points) to 8.0 min (bands at 320 k-points) on 16 vCPUs (Intel Xeon), summing to 25 min.", "BoltzTraP2, band interpolation and Boltzmann transport, 4 runs (24 atoms, 16 bands): from 2 s (35 irreducible k-points) to 4 s (190 irreducible k-points) on 4 vCPUs (AMD EPYC), summing to 12 s.", "Together these used 6.8 vCPU-hours."]}}